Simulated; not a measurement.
{"material": "Fm-3m Mg₂Si(111) on P6₃/mmc BaAgP(0001)", "family": "junctions of semiconductors and insulators", "design": {"substrate": "BaAgP", "film": "Mg2Si", "fit": 1}, "method": "One abrupt interface between two stoichiometric slabs in vacuum, at 0 K, with the film strained to the substrate. Indices are on the axes of each space group's standard setting. Each crystal was relaxed beforehand in r²SCAN+rVV10 in VASP. The learned potential PET-MAD ranked its faces and endings, and with D3 chose the arrangement, and but for magnetic metals and some other magnets set the film's thinning and inner displacements and each slab's far face, which DFT holds as they are. r²SCAN+rVV10 in our DFT code (PAW, 480 eV, dipole correction) relaxed up to 6 Å on each side of the interface, and the same atoms of each slab alone, for up to three pairs of endings. The values are those of the pair with the highest work of separation less the cost of its two cuts, which is the potential's less what the bare slabs gain in DFT. Band edges are those of the unstrained bulk crystals in HSE06, plus any spin–orbit shift from r²SCAN in VASP, lined up by the atoms' potentials in each slab's middle, and followed to the interface along any field there.", "check_against_measurements": {"summary": "The valence offsets were compared with published measurements on 103 pairs, whatever face was measured, and the conduction offsets on 40, many of them derived from measured gaps. They were 0.91 and 0.93 eV off (root mean square). Half of the valence offsets were within 0.38 eV, but 19 missed by over 1 eV, and the worst by 3.9 eV. Sorted afterwards, those with a face that is said to be made neutral by a partly filled plane, or with a warning of a field, did no better than predicting no change, and those with a gap of over 6 eV were about 1.2 eV off. The work and the dipole are unchecked. About a fifth of the library was added after this comparison: most of its magnets, ordered alloys and semimetals, every crystal of over 24 atoms, and those with Pr, Nd or a noble gas.", "properties": {"valence offset": {"bar": "missed, with a mean error in a change of 0.92 eV, against a bar of 0.35 and 1.76 for predicting no change", "least_change_taken_as_resolved": "0.95 eV"}, "conduction offset": {"bar": "missed, with a mean error in a change of 0.70 eV, against a bar of 0.35 and 1.42 for predicting no change", "least_change_taken_as_resolved": "0.95 eV"}}}, "known_limit": "Our DFT code often warns that a k-mesh, which is shifted off Γ, lacks the crystal's symmetry. For 107 bulk crystals with that warning, the HSE06 gaps were within 0.1 eV of VASP's. Its effect on the slabs is untested.", "warnings": ["Nothing tests how far the two crystals would react in time, or whether this interface could be grown. Other faces, endings or oxygen contents can give very different values."], "caution": "Some of these results are doubtful; see the notes after them.", "substrate": {"formula": "BaAgP", "space_group": "P6_3/mmc", "lattice_lengths_A": [4.484, 4.484, 8.865], "face": "(0001)", "cells_in_the_ending": 2, "outer_planes_before_relaxing": "Ba, Ag₂P₂ at 2.2 Å", "on_the_relaxed_bare_face": "each element's outermost atom lies at a depth of 0.0 Å for Ba, 1.6 Å for Ag and 1.7 Å for P", "hse06_gap_eV": 0.73, "r2scan_rvv10_gap_without_spin_orbit_coupling_eV": 0.39, "spin_orbit_coupling_included": true, "bare_ionisation_energy_eV": 1.51, "bare_electron_affinity_eV": 0.77}, "film": {"formula": "Mg2Si", "space_group": "Fm-3m", "lattice_lengths_A": [6.322, 6.322, 6.322], "face": "(111)", "cells_in_the_ending": 1, "outer_planes_before_relaxing": "Mg, Si at 0.9 Å, Mg at 1.8 Å", "on_the_relaxed_bare_face": "each element's outermost atom lies at a depth of 0.0 Å for Mg and 0.7 Å for Si", "note": "The lattice lengths are the unstrained crystal's, and the bare levels the strained film's.", "hse06_gap_eV": 0.54, "r2scan_rvv10_gap_without_spin_orbit_coupling_eV": 0.4, "spin_orbit_coupling_included": false, "bare_ionisation_energy_eV": 3.45, "bare_electron_affinity_eV": 2.91}, "fit": "2 cells of Mg₂Si(111) on 2 of BaAgP(0001), with [10-1] along [11-20], in 34.8 Å² and 72 atoms; the film is strained by +0.3% and +0.3% in the plane and +0.0% along its normal", "values": {"valence_offset_eV": -0.4, "conduction_offset_eV": -0.6, "work_of_separation_J_per_m2": 1.11, "shortest_distance_across_A": 2.55, "interface_dipole_eV": 1.54, "alignment": "staggered (type II), with the lower conduction edge in Mg₂Si and the higher valence edge in BaAgP"}, "standard_errors": {"valence_offset_eV": 0.2, "conduction_offset_eV": 0.2, "interface_dipole_eV": 0.2}, "definitions": {"valence_offset_eV": "The film's valence edge less the substrate's.", "conduction_offset_eV": "The film's conduction edge less the substrate's.", "work_of_separation_J_per_m2": "The energy to part the interface into two relaxed slabs, with the film still strained.", "shortest_distance_across_A": "The shortest distance between an atom of the substrate and one of the film.", "interface_dipole_eV": "How far joining raises the film's levels against the substrate's, from where a common vacuum level puts them.", "standard_errors": "Rough allowances for tied endings, a field in a slab, charge in r²SCAN's bands or a semimetal's gap on the k-mesh. They aren't statistical, and leave out the method's own error."}, "search": ["the learned potential PET-MAD, with D3's dispersion, relaxed 32 placings, and has a work of separation of 1.27 J/m² for this one", "BaAgP(0001) is made neutral by a partly filled outer plane, and ends, before relaxing and in 2 cells of its face, in Ba, Ag₂P₂ at 2.2 Å", "Mg₂Si ends, before relaxing and in one cell of its face, in Mg, Si at 0.9 Å, Mg at 1.8 Å"], "other_endings": [], "bonding": "shortest distance across 2.55 Å (Mg–P, the film's atom first); contacts within 1.17 times their covalent radii and 0.7 Å of both atoms' shortest: Mg–P 2.9 per nm² at 2.55 Å, Si–Ag 2.9 per nm² at 2.73 Å, Mg–Ag 14.4 per nm² at 2.92–3.11 Å, Mg–Ba 5.7 per nm² at 3.29–3.34 Å, Si–Ba 2.9 per nm² at 3.30 Å", "structure": {"cell_A": [[4.484, 0.0, 0.0], [0.0, 7.766, 0.0], [0.0, 0.0, 60.48]], "symbols": "Ba Ag P Ag P Ba Ba Ag P Ag P Ba Ba Ag P Ag P Ba Ba Ag P Ag P Ba Ba Ag P Ag P Ba Mg Si Mg Mg Si Mg Mg Si Mg Mg Si Mg Mg Si Mg Mg Si Mg Mg Si Mg Mg Si Mg Mg Si Mg Mg Si Mg Mg Si Mg Mg Si Mg Mg Si Mg Mg Si Mg", "substrate_atoms": 30, "positions_from_the_learned_potential_A": [[4.48, 0.08, 7.24], [2.24, 1.42, 9.14], [2.24, 6.47, 8.94], [4.48, 5.01, 8.89], [4.48, 2.54, 9.29], [4.48, 7.72, 11.31], [2.24, 3.93, 11.28], [2.24, 6.47, 13.51], [2.24, 1.29, 13.51], [4.48, 2.59, 13.51], [0.0, 5.18, 13.51], [0.0, 0.0, 15.73], [2.24, 3.88, 15.73], [2.24, 1.29, 17.94], [2.24, 6.47, 17.94], [0.0, 5.18, 17.94], [4.48, 2.59, 17.94], [0.0, 0.0, 20.16], [2.24, 3.88, 20.16], [2.24, 6.47, 22.38], [2.24, 1.29, 22.38], [4.48, 2.59, 22.38], [0.0, 5.18, 22.38], [4.48, 7.75, 24.61], [2.23, 3.89, 24.58], [2.24, 1.22, 26.99], [2.24, 6.57, 26.61], [0.0, 6.62, 27.95], [4.48, 2.57, 26.68], [2.24, 4.11, 28.32], [4.48, 0.57, 53.24], [0.0, 5.74, 52.57], [2.24, 7.04, 51.58], [0.0, 5.74, 49.8], [2.24, 7.04, 48.87], [0.0, 0.56, 47.98], [2.24, 7.04, 46.15], [0.0, 0.56, 45.24], [0.0, 5.74, 44.33], [0.0, 0.56, 42.5], [0.0, 5.74, 41.59], [2.24, 7.04, 40.68], [0.0, 5.74, 38.85], [2.24, 7.04, 37.94], [0.0, 0.56, 37.03], [2.24, 7.04, 35.2], [0.0, 0.56, 34.34], [0.0, 5.75, 33.34], [0.0, 0.5, 31.67], [4.48, 5.75, 30.55], [2.25, 7.14, 29.71], [2.24, 4.45, 53.24], [2.24, 1.86, 52.57], [0.0, 3.15, 51.58], [2.24, 1.86, 49.8], [0.0, 3.15, 48.87], [2.24, 4.45, 47.98], [0.0, 3.15, 46.15], [2.24, 4.45, 45.24], [2.24, 1.86, 44.33], [2.24, 4.45, 42.5], [2.24, 1.86, 41.59], [0.0, 3.15, 40.68], [2.24, 1.86, 38.85], [0.0, 3.15, 37.94], [2.24, 4.45, 37.03], [0.0, 3.15, 35.2], [2.24, 4.45, 34.28], [2.24, 1.84, 33.4], [2.24, 4.42, 31.57], [2.24, 1.84, 30.69], [4.48, 1.57, 29.02]], "relaxed_positions_A": [[4.48, 0.08, 7.24], [2.24, 1.42, 9.14], [2.24, 6.47, 8.94], [4.48, 5.01, 8.89], [4.48, 2.54, 9.29], [4.48, 7.72, 11.31], [2.24, 3.93, 11.28], [2.24, 6.47, 13.51], [2.24, 1.29, 13.51], [4.48, 2.59, 13.51], [0.0, 5.18, 13.51], [0.0, 0.0, 15.73], [2.24, 3.88, 15.73], [2.24, 1.29, 17.94], [2.24, 6.47, 17.94], [0.0, 5.18, 17.94], [4.48, 2.59, 17.94], [0.0, 0.0, 20.16], [2.24, 3.88, 20.16], [2.24, 6.47, 22.38], [2.24, 1.29, 22.38], [4.48, 2.59, 22.38], [0.0, 5.18, 22.38], [4.48, 7.73, 24.62], [2.24, 3.9, 24.57], [2.24, 1.27, 26.9], [2.24, 6.61, 26.67], [-0.0, 6.61, 27.97], [4.48, 2.57, 26.69], [2.24, 4.11, 28.3], [4.48, 0.55, 53.29], [0.0, 5.72, 52.62], [2.24, 7.02, 51.63], [0.0, 5.72, 49.85], [2.24, 7.01, 48.92], [0.0, 0.54, 48.03], [2.24, 7.02, 46.2], [0.0, 0.54, 45.29], [0.0, 5.72, 44.38], [0.0, 0.54, 42.55], [0.0, 5.72, 41.64], [2.24, 7.02, 40.73], [0.0, 5.72, 38.9], [2.24, 7.02, 37.99], [0.0, 0.54, 37.08], [2.24, 7.02, 35.25], [0.0, 0.54, 34.38], [0.0, 5.73, 33.38], [0.0, 0.48, 31.69], [4.48, 5.73, 30.56], [2.24, 7.11, 29.77], [2.24, 4.43, 53.29], [2.24, 1.84, 52.62], [0.0, 3.13, 51.63], [2.24, 1.84, 49.85], [0.0, 3.13, 48.92], [2.24, 4.43, 48.03], [0.0, 3.13, 46.2], [2.24, 4.43, 45.29], [2.24, 1.84, 44.38], [2.24, 4.43, 42.55], [2.24, 1.84, 41.64], [0.0, 3.13, 40.73], [2.24, 1.84, 38.9], [0.0, 3.13, 37.99], [2.24, 4.43, 37.08], [0.0, 3.13, 35.25], [2.24, 4.43, 34.31], [2.24, 1.82, 33.42], [2.24, 4.4, 31.58], [2.24, 1.82, 30.67], [4.48, 1.56, 29.04]], "largest_force_eV_per_A": 0.024}, "notes_on_the_results": {"warnings": ["Alone, the slab of BaAgP has states deep in its gap, as a face that isn't fully reconstructed does. Its bare levels, the dipole and the work may therefore be far from a real surface's, and so may the line-up where the crystals hardly bond.", "In r²SCAN's narrower gaps the two crystals' bands overlap, so charge that passes between them may make the offsets too small.", "The joined cell has rearranged, moving an atom of Ag in BaAgP by 1.8 Å and an atom of Mg in Mg₂Si by 1.7 Å, and another search could end elsewhere."]}, "run_times": ["structure search with the learned potential PET-MAD and D3 (72 atoms): 118 s on 16 vCPUs (Intel Xeon).", "r²SCAN+rVV10 potentials and edges of a bulk crystal in our DFT code, 2 runs (3 to 6 atoms): 5 to 8 s each on 16 vCPUs (AMD EPYC).", "HSE06 band edges of a bulk crystal in our DFT code, 2 runs (3 to 6 atoms): 7 to 8 s each on 16 vCPUs (AMD EPYC).", "r²SCAN+rVV10 relaxation of a slab in our DFT code, 3 runs (30 to 72 atoms): 22 to 180 s each on 16 vCPUs (AMD EPYC, Intel Xeon).", "r²SCAN+rVV10 single point of a slab in our DFT code, 2 runs (30 to 72 atoms): 97 to 559 s each on 16 vCPUs (AMD EPYC, Intel Xeon).", "r²SCAN+rVV10 single point of a slab in our DFT code (42 atoms): 60 s on 16 vCPUs (Intel Xeon)."]}